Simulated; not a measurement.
{"film": "amorphous In–Ga–Zn oxide (In:Ga:Zn = 2:1:1)", "defect": "an oxygen vacancy", "series": "Oxygen vacancies in amorphous In–Ga–Zn oxide (In:Ga:Zn = 2:1:1), from site to site", "method": "Plane-wave PAW DFT in our DFT code, at the one k-point (¼, ¼, ¼) and at the film's own fixed lattice. r²SCAN found the structures, with the middle of a smooth cutoff at 330 eV in the searches and then at 540 eV. HSE06, DD-PBE0 and HISS are single points at those structures, at 510 eV. DD-PBE0 has 1/ε∞ = 0.267 of exact exchange, by the film's calculated ε∞, and HISS is a double range-separated hybrid. An even number of electrons was relaxed without spin, and then tested for a lower magnetic state in r²SCAN, but in the hybrids only at saddles with a narrow gap. \"HSE06, relaxed\" is no single point, but has each structure converged again in HSE06. At each charge DFT relaxed starting structures about the site, and for a full shell that stayed there a learned potential proposed more. The lowest form at the site was taken, which needn't be the lowest in the cell. Where hops were searched, it then settled, step by step, into any lower minimum that it reaches with its electrons kept, either over less than 0.2 eV or, if that minimum is no hop away, by a way no higher than its lowest hop. Values are for the settled form unless they say otherwise. A vacancy lies at that O site of the perfect film which is left over when all O are matched to those by the least movement, so it can move while trapped electrons stay on some of the same metals. An ionised one often settles at another site, and its main level then includes that move. Annealing, which wasn't done, would let an ionised one find lower sites and the glass close up further about it, and so raise its levels. A hop moves an O or H by over 1.5 Å to another site, or changes what an H is bonded to. It keeps any trapped electrons at every minimum and saddle on its way, and in r²SCAN has a barrier back of at least 0.15 eV. Its barrier is r²SCAN's highest saddle over the start, with no zero-point energy or correction for images. Where it has several, those within 0.1 eV of that one were tested too, and some lower ones, as where its prefactor is large. Its rate adds the waiting time over any of them that lengthens the wait by a quarter or more in some method. An untested one may still be the slowest. A rate is along that one way, and counts no time in any minimum but the start. A hop's end may fall further. A single hop may be undone, so these aren't the activation energies of diffusion. Climbing-image nudged elastic bands (NEBs) ran towards the likeliest neighbouring minima. A saddle was sought at each hump, and any that converged was relaxed down both sides, until saddles, or NEBs with no hump, joined the two ends, or a few rounds had run. The lowest hops found are given, with each sort of end in turn. Rates are from harmonic transition-state theory with quantum modes and no thermal expansion, times Skodje and Truhlar's tunnelling factor for a parabolic barrier. A prefactor is one saddle's rate divided by exp(−barrier/kT), so it includes the zero-point energy, which the barrier leaves out. Every method's rate has r²SCAN's prefactor, in which any other mode within 15 cm⁻¹ of zero counts as 15. The modes are the whole cell's, at the lower cutoff. Structures and charges are r²SCAN's. In, Ga and Zn count as bonded to O within 2.65, 2.35 and 2.5 Å, and to H within 2.45, 2.2 and 2.25. A bond to O is broken or made if it passes that by 0.15 Å on both sides. Coordinates are in Å from the O, the vacant site, the H or the middle of two H.", "film's_making": "The film is modelled by 8 cubic, periodic and stoichiometric cells of 171 atoms, with no surface and no hydrogen of their own. A learned potential cooled each from a melt, at 10 K/ps from 1,900 to 700 K, at no pressure. r²SCAN relaxed the cells to zero pressure, though a cube keeps a shear stress of about 1 GPa, and aged them: it put a vacancy (neutral, and +2) or a proton at each O, or a hydride beside each metal atom, relaxed, undid that and relaxed again, and kept any form that was over 0.04 eV lower with no O–O or metal–metal bond. A wider search can still find lower ones. A sputtered or ALD film isn't made so, and its structure may differ.", "known_errors": "At 34 sites r²SCAN's search was repeated with twice the effort and another seed. Of their 50 lowest barriers, 37 stayed within 0.05 eV. The rest moved by a median of 24%, and three several-fold, mostly as the defect began in another form. At the full cutoff and with opposite finite differences, 12 hops' r²SCAN prefactors moved by 0.08 of a decade (root mean square; 20%), but the harmonic approximation itself wasn't tested. Converged again in cells eight times as large, in r²SCAN at the lower cutoff, 61 barriers moved by 0.10 eV (root mean square; 12% of their mean), and most where the defect rearranges the film widely. Nine more had saddles whose filled level lay over r²SCAN's conduction edge or within 0.3 eV of it, and at least four of those ionised. Even with their electrons kept at the defect, the nine fell by 25% on average (17% in HSE06 at those structures), and two by over 75%. At the same structures, 31 r²SCAN barriers differed in VASP by 0.05 eV (root mean square; 6%). Against the RPA at the same structures, 36 barriers of defects with H were on average 12% lower in r²SCAN, and 7 to 8% in HSE06 and DD-PBE0, while HISS's scattered by 12%. For 24 of bare vacancies, the root mean square difference was 5% in HSE06 and DD-PBE0, 10% in r²SCAN and 14% in HISS. ", "lab_check": "We found no measured barrier or rate that is known to be this defect's, so these values are unchecked. Models of films' anneals and transistors' drift that were built on like calculations have missed their tests against measurements.", "cell": {"atoms": "In36 Ga18 Zn18 O99", "side_Å": 13.0, "film's_density_g/cm³": 6.1}, "site": "cell 6, site 108 (InGaZn2), an O that was chosen at random, apart from its cell's others", "charges": [{"charge": "+2", "start": {"vacant_O_site_in_the_perfect_film": {"its_metals_(and_how_many_O_each_has)": "Ga at 1.87 Å (5 O), Zn at 1.99 Å (4 O), In at 2.12 Å (5 O), Zn at 2.13 Å (4 O)", "Bader_charge_e": -1.28, "electron's_potential_energy_over_the_mean_at_O_eV": -0.18}}, "search": "12 relaxations at neighbouring places, 21 NEBs and 17 saddles", "hops": [{"hop": "the vacancy moves", "saddles_on_the_way": 1, "at_the_highest": "a rearrangement on the way", "film's_change": {"furthest_move": "O by 1.65 Å", "move_over_0.5_Å": "3 O, 2 In and 1 Zn", "bonds_broken": "4 In–O and 2 Zn–O", "bonds_made": "1 In–O and 2 Zn–O"}, "saddle": {"its_unstable_mode_moves_most": "O", "moving_O's_metals": "Ga at 1.92 Å (5 O), In at 2.06 Å (5 O), Zn at 2.25 Å (4 O)", "atoms_within_3.5_Å_of_the_moving_O_xyz": "O 0.00 0.00 0.00; Ga -1.63 0.57 -0.83; In 0.28 -0.29 2.02; Zn 1.02 2.00 -0.13; O -0.80 2.47 -0.63; O -0.91 0.47 -2.60; O -2.72 -0.60 0.35; In -0.07 -2.86 -0.30; Ga 0.34 -0.84 -2.90; O 0.28 -2.51 1.85; O 2.27 0.18 2.20; O 2.04 -0.48 -2.44; Zn -1.45 2.58 1.55; O -0.52 1.66 2.89; O -0.23 -2.52 -2.36", "imaginary_wavenumber_cm⁻¹": 74}, "end": {"metals_about_the_emptied_site": "In2Ga"}, "end_over_the_start_eV": {"r²SCAN": 0.26, "HSE06": 0.09, "DD-PBE0": 0.07, "HISS": -0.13, "HSE06, relaxed": 0.08}, "barrier_eV": {"r²SCAN": 0.45, "HSE06": 0.47, "DD-PBE0": 0.47, "HISS": 0.51, "HSE06, relaxed": 0.46}, "barrier's_range_across_methods": {"eV": 0.06, "percent_of_their_mean": 12}, "zero-point_change_eV": -0.02, "rates": {"100 °C": {"prefactor_THz": 20.0, "log10_of_the_rate_per_second": {"r²SCAN": 7.2, "HSE06": 7.0, "DD-PBE0": 6.9, "HISS": 6.4, "HSE06, relaxed": 7.1}, "range_in_decades": 0.8}, "250 °C": {"prefactor_THz": 20.0, "log10_of_the_rate_per_second": {"r²SCAN": 8.9, "HSE06": 8.8, "DD-PBE0": 8.7, "HISS": 8.4, "HSE06, relaxed": 8.8}, "range_in_decades": 0.5}, "400 °C": {"prefactor_THz": 20.0, "log10_of_the_rate_per_second": {"r²SCAN": 9.9, "HSE06": 9.8, "DD-PBE0": 9.8, "HISS": 9.5, "HSE06, relaxed": 9.8}, "range_in_decades": 0.4}}}, {"hop": "the vacancy moves", "saddles_on_the_way": 2, "at_the_highest": "a rearrangement on the way", "film's_change": {"furthest_move": "O by 2.17 Å", "move_over_0.5_Å": "4 O, 1 Zn, 1 Ga and 1 In", "bonds_broken": "2 In–O, 2 Ga–O and 2 Zn–O", "bonds_made": "1 In–O, 3 Ga–O and 1 Zn–O"}, "saddle": {"its_unstable_mode_moves_most": "O", "moving_O's_metals": "Zn at 1.79 Å (3 O), Zn at 2.03 Å (4 O), In at 2.09 Å (5 O)", "atoms_within_3.5_Å_of_the_moving_O_xyz": "O 0.00 0.00 0.00; Zn -1.54 0.77 -0.48; Zn 1.37 0.90 1.19; In 0.41 -2.02 -0.36; O 2.07 1.45 -0.53; Zn 1.17 0.93 -2.16; O -0.33 -2.23 1.55; O 2.41 -1.59 -0.04; O -1.32 2.66 -0.93; O -0.55 0.68 -2.99; Ga -1.65 -1.32 2.45; O 1.97 -0.19 2.63; O -0.06 -2.34 -2.39; Zn 3.36 0.01 -0.81", "imaginary_wavenumber_cm⁻¹": 71}, "end": {"metals_about_the_emptied_site": "GaZn2"}, "end_over_the_start_eV": {"r²SCAN": -0.09, "HSE06": -0.29, "DD-PBE0": -0.33, "HISS": -0.62, "HSE06, relaxed": -0.3}, "barrier_eV": {"r²SCAN": 0.55, "HSE06": 0.43, "DD-PBE0": 0.41, "HISS": 0.27, "HSE06, relaxed": 0.42}, "barrier's_range_across_methods": {"eV": 0.27, "percent_of_their_mean": 66}, "zero-point_change_eV": 0.05, "other_saddles_that_slow_it": [{"over_r²SCAN's_highest_eV": {"r²SCAN": -0.02, "HSE06": -0.05, "DD-PBE0": -0.05, "HISS": -0.09}, "imaginary_wavenumber_cm⁻¹": 46, "zero-point_change_eV": 0.07, "prefactor_THz": {"100 °C": 0.17, "250 °C": 0.25, "400 °C": 0.3}}], "rates": {"100 °C": {"prefactor_THz": 0.59, "log10_of_the_rate_per_second": {"r²SCAN": 4.0, "HSE06": 5.7, "DD-PBE0": 6.0, "HISS": 8.0, "HSE06, relaxed": 5.8}, "range_in_decades": 4.0}, "250 °C": {"prefactor_THz": 0.8, "log10_of_the_rate_per_second": {"r²SCAN": 6.2, "HSE06": 7.4, "DD-PBE0": 7.6, "HISS": 9.1, "HSE06, relaxed": 7.5}, "range_in_decades": 2.9}, "400 °C": {"prefactor_THz": 0.91, "log10_of_the_rate_per_second": {"r²SCAN": 7.4, "HSE06": 8.4, "DD-PBE0": 8.5, "HISS": 9.7, "HSE06, relaxed": 8.4}, "range_in_decades": 2.3}}, "notes": ["Its rates count the other saddle given too, while the barrier and the prefactor beside them are those of r²SCAN's highest alone. A height over it is from single points at both saddles, as the search left them, with spin tested only at a narrow gap. Relaxed HSE06 takes HSE06's."]}, {"hop": "the vacancy moves", "saddles_on_the_way": 1, "at_the_highest": "a rearrangement on the way", "film's_change": {"furthest_move": "O by 2.68 Å", "move_over_0.5_Å": "6 O, 1 Ga, 4 In and 1 Zn", "bonds_broken": "5 In–O, 1 Ga–O and 3 Zn–O", "bonds_made": "5 In–O, 2 Ga–O and 1 Zn–O"}, "saddle": {"its_unstable_mode_moves_most": "Ga", "moving_O's_metals": "In at 2.04 Å (5 O), In at 2.11 Å (6 O), In at 2.37 Å (6 O)", "atoms_within_3.5_Å_of_the_moving_O_xyz": "O 0.00 0.00 0.00; In -2.02 -0.28 -0.08; In 0.18 2.10 -0.04; Ga 0.08 -1.62 -1.72; In 0.04 0.14 2.36; O 1.95 -1.44 -1.28; O -1.69 -1.25 1.89; O -0.20 -2.82 -0.34; In 1.55 -2.31 0.73; O -1.95 2.03 -0.91; O 1.38 1.92 1.81; O -1.15 2.05 1.91; O -1.90 -1.39 -1.93; O 1.44 1.99 -1.87; O 1.82 -1.01 2.31; In 2.92 0.44 -1.74", "imaginary_wavenumber_cm⁻¹": 68}, "end": {"metals_about_the_emptied_site": "In2GaZn"}, "end_over_the_start_eV": {"r²SCAN": 1.19, "HSE06": 1.24, "DD-PBE0": 1.24, "HISS": 1.24, "HSE06, relaxed": 1.24}, "barrier_eV": {"r²SCAN": 1.57, "HSE06": 1.61, "DD-PBE0": 1.61, "HISS": 1.62, "HSE06, relaxed": 1.6}, "barrier's_range_across_methods": {"eV": 0.05, "percent_of_their_mean": 3}, "zero-point_change_eV": 0.01, "rates": {"100 °C": {"prefactor_THz": 15.0, "log10_of_the_rate_per_second": {"r²SCAN": -8.0, "HSE06": -8.5, "DD-PBE0": -8.6, "HISS": -8.7, "HSE06, relaxed": -8.5}, "range_in_decades": 0.7}, "250 °C": {"prefactor_THz": 18.0, "log10_of_the_rate_per_second": {"r²SCAN": -1.9, "HSE06": -2.2, "DD-PBE0": -2.3, "HISS": -2.4, "HSE06, relaxed": -2.2}, "range_in_decades": 0.5}, "400 °C": {"prefactor_THz": 19.0, "log10_of_the_rate_per_second": {"r²SCAN": 1.5, "HSE06": 1.2, "DD-PBE0": 1.2, "HISS": 1.1, "HSE06, relaxed": 1.3}, "range_in_decades": 0.4}}}]}, {"charge": "0", "start": {"vacant_O_site_in_the_perfect_film": {"its_metals_(and_how_many_O_each_has)": "Ga at 1.87 Å (5 O), Zn at 1.99 Å (4 O), In at 2.12 Å (5 O), Zn at 2.13 Å (4 O)", "Bader_charge_e": -1.28, "electron's_potential_energy_over_the_mean_at_O_eV": -0.18}, "trapped_electrons": {"of_the_highest_filled_level": "Ga with 4 O has 13% (and gains 0.51 e), In with 3 O has 12% (and gains 0.46 e), Zn with 3 O has 10% (and gains 0.21 e)", "closest_of_those_metals": "Ga–Zn at 2.73 Å, against 3.13 in the perfect film"}}, "search": "13 relaxations at neighbouring places, 11 NEBs and 12 saddles", "ionising": "It can give electrons to the conduction band. In r²SCAN the lowest such way found has its top 0.04 eV over the start. That is only an upper bound, and has no rate, since the band lies well over its true edge at this k-point.", "hops": "None with a converged saddle and its electrons trapped all the way was found within about 3.5 eV, which doesn't show that there is none."}], "note_on_the_runs": "A run of rough relaxations has up to four, with the time of all and the steps of the longest.", "run_times": ["rough r²SCAN relaxations of a search, in our DFT code, 7 runs (170 atoms): 47 to 440 s each on 8 vCPUs (AMD EPYC).", "rough r²SCAN bands, with their saddles and descents, in our DFT code, 32 runs (170 atoms): 137 to 2,440 s each on 8 vCPUs (AMD EPYC, Intel Xeon).", "r²SCAN saddle search and single point, in our DFT code, 4 runs (170 atoms): 299 to 398 s each on 8 vCPUs (AMD EPYC).", "single points in HSE06, DD-PBE0, HISS, with the search for lower states, in our DFT code, 6 runs (170 atoms): 41 to 50 s each on one H200.", "HSE06 saddle search and single point, in our DFT code, 3 runs (170 atoms): 30 to 34 s each on one H200.", "r²SCAN relaxation and single point, in our DFT code, 3 runs (170 atoms): 280 to 315 s each on 8 vCPUs (AMD EPYC).", "HSE06 relaxation and single point, in our DFT code, 3 runs (170 atoms): 23 to 32 s each on one H200.", "the whole cell's rough r²SCAN force constants, by finite differences, in our DFT code, 4 runs (170 atoms): 169 to 203 s each on one H200.", "the whole cell's rough r²SCAN force constants, by finite differences, in our DFT code (170 atoms): 175 s on one H100.", "single points in r²SCAN, HSE06, DD-PBE0, HISS, with the search for lower states, in our DFT code, 2 runs (170 atoms): 40 to 41 s each on one H100."]}